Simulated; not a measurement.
{"formula": "Ga4AlSb5", "space_group": "R3m", "property": "orbital make-up of the electronic states", "method": {"name": "r²SCAN+rVV10, with Löwdin's projections of the states", "program": "our DFT code", "known_error": "In our tests on 61 crystals, our DFT code and VASP agreed within 0.05 eV on a centre and 1 point on a share nine times in ten, but another choice of orbitals often changes a share by 10 to 60% of itself, and typically moves a centre by 0.1 eV, or by 0.3 for an early metal's d and 0.7 for a metal's p."}, "notes": ["Our DFT code projects the states on free atoms' orbitals, made orthogonal by Löwdin's method, and our own script averages over energy, so counts and shares are approximate.", "A shell's centre is the mean energy of the middle 80% of its filled states, over all its element's atoms, and its marks are the means around their 10% and 90% points. Its count includes its share of the bonds, so a formally empty shell has one too.", "Energies are from the valence-band top, and states are counted down to −17 eV. A shell may have gaps between its marks, so its centre is a mean and needn't be a level. Weight in a distant band can pull a mark far out, and the centre too.", "The shares of the highest filled and the lowest empty state are means over any states that are degenerate with them. Those within 0.3 eV can differ, since a flatter band nearby can outweigh that state.", "The rest of the states lies in shells that aren't named, such as most elements' outer s, or in no orbital, as between the atoms.", "These states are calculated without spin–orbit coupling, which would split Sb 5p.", "The remaining notes are on the crystal's structure and ground state.", "Without spin–orbit coupling, a narrow gap in r²SCAN+rVV10 of a compound of Sb, Te, Hg or Tl can be too wide as well as too narrow.", "With spin–orbit coupling a gap in r²SCAN+rVV10 is usually too narrow, so it needn't be nearer the real one than the gap without."], "structure": {"cell": {"a": 4.324, "c": 52.97}, "sites": [["Ga", "3a", 0, 0, 0], ["Ga", "3a", 0, 0, 0.2004], ["Ga", "3a", 0, 0, 0.3998], ["Ga", "3a", 0, 0, 0.6002], ["Al", "3a", 0, 0, 0.8], ["Sb", "3a", 0, 0, 0.0499], ["Sb", "3a", 0, 0, 0.2503], ["Sb", "3a", 0, 0, 0.4498], ["Sb", "3a", 0, 0, 0.6501], ["Sb", "3a", 0, 0, 0.8504]], "relaxed_in": "r²SCAN+rVV10", "starting_structure": "a guess, made by putting other elements into another crystal's structure, and relaxing or resizing it with learned potentials"}, "values": {"filled_shells": {"Ga 4s": {"electrons_per_atom": 1.1, "centre_eV": -6.97, "lower_mark_eV": -10.8, "upper_mark_eV": -3.8}, "Ga 4p": {"electrons_per_atom": 2.0, "centre_eV": null, "lower_mark_eV": null, "upper_mark_eV": -1.3}, "Al 3p": {"electrons_per_atom": 1.9, "centre_eV": null, "lower_mark_eV": null, "upper_mark_eV": -1.4}, "Sb 5s": {"electrons_per_atom": 1.4, "centre_eV": -9.66, "lower_mark_eV": -11.1, "upper_mark_eV": -5.5}, "Sb 5p": {"electrons_per_atom": 3.4, "centre_eV": -2.96, "lower_mark_eV": -6.3, "upper_mark_eV": -1.1}}, "shares_within_0.3_eV_of_the_valence_band_top_percent": {"Sb 5p": 76, "Ga 4p": 19, "Al 3p": 2, "the rest": 2}, "shares_within_0.3_eV_of_the_conduction_band_bottom_percent": {"Ga 4s": 36, "Sb 5s": 24, "Sb 5p": 17, "Ga 4p": 16, "Al 3p": 3, "the rest": 4}, "shares_of_the_highest_filled_state_percent": {"Sb 5p": 80, "Ga 4p": 17, "Al 3p": 1, "the rest": 2}, "shares_of_the_lowest_empty_state_percent": {"Ga 4s": 52, "Sb 5s": 36, "Sb 5p": 4, "Al 3p": 4, "Ga 4p": 2, "the rest": 2}}, "ground_state": {"method": "r²SCAN+rVV10", "program": "our DFT code", "energy_above_hull_meV_per_atom": 1, "magnetic_order": "none"}, "notes_on_the_results": {"notes": ["Part of Ga 4p lies far down, among the s bands, which pull its lower mark down to −10.0 eV, and can pull its centre too, which comes out at −3.83 eV, so neither is given as a value.", "Part of Al 3p lies far down, among the s bands, which pull its lower mark down to −10.0 eV, and can pull its centre too, which comes out at −3.97 eV, so neither is given as a value."]}, "run_times": {"this_property": ["Our DFT code, r²SCAN+rVV10 single point with density of states (10 atoms, 8×8×8 k-mesh, 15×15×15 k-mesh for the density of states): 2.0 min on 16 vCPUs (Intel Xeon)."]}}